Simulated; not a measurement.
{"series": "Wet etching by H₃O⁺ (hydrolysis), with 4 further water molecules: M(OH)₂(H₂O)–AsH₂", "what_changes": "the element M", "about": "These values are gathered from the members' own records, and the series may have further members that aren't given here. A pair of members is compared in the methods that have both. The methods disagree on it if two put it in opposite orders, each by more than any stated margin, and it's otherwise too close to tell if one is within that margin. Signs are counted likewise. A percentage is null where the mean size is within the margin. Agreement between methods doesn't show that they're right.", "quantities": [{"quantity": "the free-energy barrier at 25 °C, in kJ/mol, as the largest rise from the separate reactants, their complex or an intermediate", "methods_and_checks": ["Each cluster is a free molecule, whose name gives the bond that breaks after a dash, or as atoms 1 and 2 of its SMILES, and one step's rate isn't a film's etch rate. The functionals' values are def2-TZVPD single points by PySCF 2.15.1, in SMD water unless another continuum is named, on B3LYP-D4's structures, which a learned potential proposed, and with B3LYP-D4's vibrations. Any CCSD(T) is Psi4 1.11's DLPNO, with MP2's correction to the basis limit and ωB97M-V's solvation. The separate reactants are the cluster alone, and the etchant with its waters, each at 1 mol/L but for water, which is pure. Every method's barrier is along the path whose top is the lowest found by ωB97M-V, though it may start from a minimum beside that path, and every method's highest free energy is on that same path, which needn't be the lowest by the other methods. These calculations missed their check against measurements. ωB97M-V's barriers are 13 kJ/mol (17%) off on average for molecules in water, and order 49 of 53 clearly different pairs rightly, but its differences are about as far off as the measured ones are large. Against films' etch rates it's 27 kJ/mol (30%) off for Si, Ge and their compounds, and 44 (54%) too low for metals' oxides. It orders only 24 of 35 clear pairs of films rightly, and wrongly makes nitride faster than silica in dilute HF, and Ge slower than Si in H₂O₂.", "A metal starts with at most four neighbours here, fewer than it has in many solids, and so may react far more easily than its film. Its levels include its uptake of water, which is taken to be fast, so they aren't like for like with a nonmetal's. It can take up only the case's own few waters, which it shares with any second metal, so it may still have too few.", "Water's own path also runs in such a bath, so a barrier above water's doesn't mean that this etchant slows the step."], "members": [{"member": "Ga(OH)₂(H₂O)–AsH₂", "note": "Hydrolysis.", "ωB97M-V": 78.2, "PBE0-D3(BJ)": 65.8, "r²SCAN-D4": 62.3, "LC-ωPBE-D3(BJ)": 61.9, "ωB97M-V in C-PCM": 92.7}, {"member": "In(OH)₂(H₂O)–AsH₂", "note": "Hydrolysis.", "ωB97M-V": 95.8, "PBE0-D3(BJ)": 84.9, "r²SCAN-D4": 82.8, "LC-ωPBE-D3(BJ)": 74.4, "ωB97M-V in C-PCM": 113.0}], "agreement": {"margin": 4.0, "all methods": {"on_each_member's_sign": {"agree": 2, "disagree": 0}, "on_each_pair's_order": {"agree": 1, "disagree": 0}}, "PBE0-D3(BJ) against ωB97M-V": {"on_each_member's_sign": {"agree": 2, "disagree": 0}, "on_each_pair's_order": {"agree": 1, "disagree": 0}, "mean_difference": -11.6, "mean_absolute_difference_as_percent_of_the_mean_size": 13.4, "mean_absolute_difference_in_changes_between_members_as_percent_of_their_mean_size": 8.5}, "r²SCAN-D4 against ωB97M-V": {"on_each_member's_sign": {"agree": 2, "disagree": 0}, "on_each_pair's_order": {"agree": 1, "disagree": 0}, "mean_difference": -14.5, "mean_absolute_difference_as_percent_of_the_mean_size": 16.6, "mean_absolute_difference_in_changes_between_members_as_percent_of_their_mean_size": 16.5}, "LC-ωPBE-D3(BJ) against ωB97M-V": {"on_each_member's_sign": {"agree": 2, "disagree": 0}, "on_each_pair's_order": {"agree": 1, "disagree": 0}, "mean_difference": -18.8, "mean_absolute_difference_as_percent_of_the_mean_size": 21.7, "mean_absolute_difference_in_changes_between_members_as_percent_of_their_mean_size": 29.0}, "ωB97M-V in C-PCM against ωB97M-V": {"on_each_member's_sign": {"agree": 2, "disagree": 0}, "on_each_pair's_order": {"agree": 1, "disagree": 0}, "mean_difference": 15.9, "mean_absolute_difference_as_percent_of_the_mean_size": 18.2, "mean_absolute_difference_in_changes_between_members_as_percent_of_their_mean_size": 15.3}}}, {"quantity": "the path's highest free energy above the separate reactants at 25 °C, in kJ/mol", "methods_and_checks": ["Each cluster is a free molecule, whose name gives the bond that breaks after a dash, or as atoms 1 and 2 of its SMILES, and one step's rate isn't a film's etch rate. The functionals' values are def2-TZVPD single points by PySCF 2.15.1, in SMD water unless another continuum is named, on B3LYP-D4's structures, which a learned potential proposed, and with B3LYP-D4's vibrations. Any CCSD(T) is Psi4 1.11's DLPNO, with MP2's correction to the basis limit and ωB97M-V's solvation. The separate reactants are the cluster alone, and the etchant with its waters, each at 1 mol/L but for water, which is pure. Every method's barrier is along the path whose top is the lowest found by ωB97M-V, though it may start from a minimum beside that path, and every method's highest free energy is on that same path, which needn't be the lowest by the other methods. These calculations missed their check against measurements. ωB97M-V's barriers are 13 kJ/mol (17%) off on average for molecules in water, and order 49 of 53 clearly different pairs rightly, but its differences are about as far off as the measured ones are large. Against films' etch rates it's 27 kJ/mol (30%) off for Si, Ge and their compounds, and 44 (54%) too low for metals' oxides. It orders only 24 of 35 clear pairs of films rightly, and wrongly makes nitride faster than silica in dilute HF, and Ge slower than Si in H₂O₂.", "A metal starts with at most four neighbours here, fewer than it has in many solids, and so may react far more easily than its film. Its levels include its uptake of water, which is taken to be fast, so they aren't like for like with a nonmetal's. It can take up only the case's own few waters, which it shares with any second metal, so it may still have too few.", "Water's own path also runs in such a bath, so a barrier above water's doesn't mean that this etchant slows the step."], "members": [{"member": "Ga(OH)₂(H₂O)–AsH₂", "ωB97M-V": 50.5, "PBE0-D3(BJ)": 31.6, "r²SCAN-D4": 30.7, "LC-ωPBE-D3(BJ)": 34.5, "ωB97M-V in C-PCM": 54.1}, {"member": "In(OH)₂(H₂O)–AsH₂", "ωB97M-V": 47.6, "PBE0-D3(BJ)": 36.9, "r²SCAN-D4": 31.2, "LC-ωPBE-D3(BJ)": 31.9, "ωB97M-V in C-PCM": 48.0}], "agreement": {"margin": 4.0, "all methods": {"on_each_member's_sign": {"agree": 2, "disagree": 0}, "on_each_pair's_order": {"agree": 0, "disagree": 1}}, "PBE0-D3(BJ) against ωB97M-V": {"on_each_member's_sign": {"agree": 2, "disagree": 0}, "on_each_pair's_order": {"agree": 0, "disagree": 0, "too_close_to_tell": 1}, "mean_difference": -14.8, "mean_absolute_difference_as_percent_of_the_mean_size": 30.2, "mean_absolute_difference_in_changes_between_members_as_percent_of_their_mean_size": null}, "r²SCAN-D4 against ωB97M-V": {"on_each_member's_sign": {"agree": 2, "disagree": 0}, "on_each_pair's_order": {"agree": 0, "disagree": 0, "too_close_to_tell": 1}, "mean_difference": -18.1, "mean_absolute_difference_as_percent_of_the_mean_size": 36.9, "mean_absolute_difference_in_changes_between_members_as_percent_of_their_mean_size": null}, "LC-ωPBE-D3(BJ) against ωB97M-V": {"on_each_member's_sign": {"agree": 2, "disagree": 0}, "on_each_pair's_order": {"agree": 0, "disagree": 0, "too_close_to_tell": 1}, "mean_difference": -15.9, "mean_absolute_difference_as_percent_of_the_mean_size": 32.3, "mean_absolute_difference_in_changes_between_members_as_percent_of_their_mean_size": null}, "ωB97M-V in C-PCM against ωB97M-V": {"on_each_member's_sign": {"agree": 2, "disagree": 0}, "on_each_pair's_order": {"agree": 0, "disagree": 0, "too_close_to_tell": 1}, "mean_difference": 2.0, "mean_absolute_difference_as_percent_of_the_mean_size": 4.1, "mean_absolute_difference_in_changes_between_members_as_percent_of_their_mean_size": null}}}]}